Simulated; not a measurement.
{"property": "how strain changes a point defect's energies", "host": "β-Ga2O3", "formula": "Ga2O3", "defect": "Co on a site of Ga", "symbol": "Co_Ga", "method": "Plane-wave PAW DFT, in a supercell of 170 sites with one k-point away from Γ, Gaussian smearing of 0.01 eV and no symmetry, at 0 K and without vibrations, dispersion or spin–orbit coupling. Each charge starts from its own lowest site, structure and spin, which a search of many sites, rebonded shapes and random moves had found in r²SCAN and HSE06, without strain. HSE06 relaxed the atoms to 0.005 eV/Å without strain, and to 0.01 at each strain of the series. DD-r²SCAN and r²SCAN each moved the atoms again, without strain. Each method has its own lattice and elastic constants, and its cutoff's middle is 510 eV in HSE06, 570 eV in DD-r²SCAN and 570 eV in r²SCAN. DD-r²SCAN is a dielectric-dependent global hybrid on r²SCAN, whose 26.5% of exact exchange is the inverse of r²SCAN's optical permittivity. G₀W₀ gives only the slope of the host's gap, on r²SCAN's orbitals and lattice and among 4×2×2 k-points, and warned that its gap or screening isn't converged. Each relaxed cell was searched for lower electronic states, with an open shell's net spin held. A strained one starts from the unstrained structure and magnetic order, so another form may come lower under strain. Dipoles come from the stress less the perfect supercell's, averaged over the defect's own symmetry. Charged formation energies have Kumagai and Oba's correction, with r²SCAN's static permittivity and its slope in the strain. Their dipoles take the band edge's own slope, in place of the program's estimated offset.", "known_error": "Against measurements, and as a share of their mean size, HSE06 missed the volumes of 12 dopants in Si, Ge, GaAs and diamond by 20% on average, the pressure shifts of 16 levels in Si, Ge, GaAs and InP by 19%, and the traceless dipoles of 6 defects in Si and diamond by 26%, with every clear sign right. Most of those levels' shifts are largely the band's own. No other host was checked, and so no oxide or nitride.", "definitions": "Strain and stress are positive in tension. The conventional cell's a lies along x and its b in the plane of x and y, and tensors are listed as xx, yy, zz, yz, xz and xy. The elastic dipole is minus the formation energy's slope in the strain, with the atoms' chemical potentials fixed. The relaxation volume is that energy's slope in the pressure, where 1 Å³ is 6.24 meV/GPa. It's the crystal's change of volume at a fixed number of sites. An atom's listed neighbours are only its nearest, and may leave out bonds that are over about a tenth longer. A charged defect's values depend on where its electrons go, and have the Fermi level tied to the valence band's top unless they name the conduction band. Where a strain splits either edge, dipoles and slopes take its mean, while the series takes the highest valence state and the lowest conduction one. Under biaxial strain the crystal is a film on the named plane with a free face, and under uniaxial stress a bar along the named direction with free sides, both by linear elasticity. The values hold only for the printed form and its copies under the host's symmetry. Any form on an unlike site or along an unlike bond wasn't strained, though it can lie close in energy and have slopes of the other sign.", "notes": ["At the charge 0: Another spin lay close in the search, so the spin is uncertain.", "All the methods share a supercell and k-point that needn't have the host's symmetry. Where an unpaired electron has nearly equal orbitals to choose from, that can pick one or turn the dipole.", "At some strains the program doubted the state or energy of the charge 0 (replaced_spins, started_without_orbitals)."], "host_crystal": {"space_group": "C2/m", "a_b_c_Å": {"HSE06": [12.279, 3.042, 5.808], "DD-r²SCAN": [12.163, 3.017, 5.77], "r²SCAN": [12.256, 3.04, 5.809]}, "β_in_HSE06_degrees": 103.8, "volume_per_atom_Å3": {"HSE06": 10.53, "DD-r²SCAN": 10.28, "r²SCAN": 10.51}, "bulk_modulus_GPa": {"HSE06": 181, "DD-r²SCAN": 197, "r²SCAN": 181}, "elastic_constants_in_HSE06_GPa": {"C11": 246, "C12": 127, "C13": 135, "C15": -19, "C22": 357, "C23": 81, "C25": 14, "C33": 358, "C35": 8, "C44": 52, "C46": 18, "C55": 76, "C66": 99}, "band_gap_eV": {"HSE06": 4.19, "DD-r²SCAN": 5.74, "r²SCAN": 3.02}, "gap_under_pressure_meV_per_GPa": {"HSE06": 46.3, "DD-r²SCAN": 44.7, "r²SCAN": 45.0, "G₀W₀": 53.8}, "dipole_to_add_per_unit_charge_for_the_conduction_band_in_HSE06_eV": [8.4, 7.8, 9.0, 0.0, -0.6, 0.0]}, "states": [{"charge": 1, "net_spin_μB": 1, "structure_in_HSE06": {"point_group_within_0.04_Å": "m", "in_words": "One Co has 6 O at 1.84 to 1.95 Å, and lies on a site of Ga, which in the perfect crystal has 6 neighbours at a mean 2.00 Å. The largest moments, in μB, are 1.05 on Co.", "nearest_atoms_Å": ["Co 0.00 0.00 0.00", "O -1.80 0.00 -0.36", "O 0.32 1.43 -1.17", "O 0.32 -1.43 -1.17", "O 1.81 0.00 0.56", "O -0.16 -1.45 1.29", "O -0.16 1.45 1.30"]}, "Bader_charges_and_volumes_in_HSE06": "Co +1.77 e and 6.8 Å³; the perfect host's Ga +2.01 e and 7.7 Å³; the perfect host's O -1.34 e and 12.4 Å³", "elastic_dipole_eV": {"HSE06": [-6.4, -5.3, -5.1, 0.0, -0.1, 0.0], "DD-r²SCAN": [-6.4, -5.3, -5.1, 0.0, 0.0, 0.0], "r²SCAN": [-6.1, -5.0, -4.7, 0.0, -0.2, 0.0]}, "relaxation_volume_Å3": {"HSE06": -5.1, "DD-r²SCAN": -4.6, "r²SCAN": -4.8}, "relaxation_volume_with_the_Fermi_level_at_the_conduction_band_Å3": {"HSE06": 2.3, "DD-r²SCAN": 2.5, "r²SCAN": 2.4}, "slopes_of_the_formation_energy": {"meV_per_%_of_biaxial_strain": {"(0 0 1)": {"HSE06": 87, "DD-r²SCAN": 85, "r²SCAN": 82}}, "meV_per_%_of_strain_under_uniaxial_stress": {"[1 0 0]": {"HSE06": 33, "DD-r²SCAN": 32, "r²SCAN": 32}}}}, {"charge": 0, "net_spin_μB": 0, "structure_in_HSE06": {"point_group_within_0.1_Å": "m", "in_words": "One Co has 6 O at 1.92 to 1.97 Å, and lies on a site of Ga, which in the perfect crystal has 6 neighbours at a mean 2.00 Å.", "nearest_atoms_Å": ["Co 0.00 0.00 0.00", "O -1.87 0.00 -0.41", "O 0.32 1.46 -1.20", "O 0.32 -1.46 -1.21", "O 1.83 0.00 0.57", "O -0.17 -1.47 1.29", "O -0.17 1.47 1.29"]}, "Bader_charges_and_volumes_in_HSE06": "Co +1.60 e and 7.3 Å³", "elastic_dipole_eV": {"HSE06": [-4.7, -5.2, -4.6, 0.0, -0.1, 0.0], "DD-r²SCAN": [-3.2, -3.8, -3.3, 0.0, 0.0, 0.0], "r²SCAN": [-3.5, -4.1, -3.6, 0.0, 0.0, 0.0]}, "relaxation_volume_Å3": {"HSE06": -4.2, "DD-r²SCAN": -2.8, "r²SCAN": -3.3}, "slopes_of_the_formation_energy": {"meV_per_%_of_biaxial_strain": {"(0 0 1)": {"HSE06": 71, "DD-r²SCAN": 49, "r²SCAN": 53}}, "meV_per_%_of_strain_under_uniaxial_stress": {"[1 0 0]": {"HSE06": 17, "DD-r²SCAN": 10, "r²SCAN": 11}}}}, {"charge": -1, "net_spin_μB": 3, "structure_in_HSE06": {"point_group_within_0.04_Å": "m", "in_words": "One Co has 6 O at 2.01 to 2.18 Å, and lies on a site of Ga, which in the perfect crystal has 6 neighbours at a mean 2.00 Å. The largest moments, in μB, are 2.70 on Co.", "nearest_atoms_Å": ["Co 0.00 0.00 0.00", "O -1.98 0.00 -0.35", "O 0.41 1.62 -1.20", "O 0.40 -1.62 -1.19", "O 1.95 0.00 0.76", "O -0.15 -1.63 1.45", "O -0.15 1.63 1.45"]}, "Bader_charges_and_volumes_in_HSE06": "Co +1.41 e and 8.9 Å³", "elastic_dipole_eV": {"HSE06": [4.2, 5.3, 4.0, 0.0, 0.2, 0.0], "DD-r²SCAN": [4.5, 5.8, 4.6, 0.0, 0.1, 0.0], "r²SCAN": [3.9, 5.0, 3.6, 0.0, 0.3, 0.0]}, "relaxation_volume_Å3": {"HSE06": 3.9, "DD-r²SCAN": 4.0, "r²SCAN": 3.7}, "relaxation_volume_with_the_Fermi_level_at_the_conduction_band_Å3": {"HSE06": -3.5, "DD-r²SCAN": -3.2, "r²SCAN": -3.5}, "slopes_of_the_formation_energy": {"meV_per_%_of_biaxial_strain": {"(0 0 1)": {"HSE06": -70, "DD-r²SCAN": -75, "r²SCAN": -67}}, "meV_per_%_of_strain_under_uniaxial_stress": {"[1 0 0]": {"HSE06": -14, "DD-r²SCAN": -14, "r²SCAN": -13}}}}], "levels": [{"transition": "(+1/0)", "above_the_valence_band_eV": {"HSE06": 0.95, "DD-r²SCAN": 1.28, "r²SCAN": 0.6}, "growth_of_its_distance_from_the_valence_band_meV_per_GPa": {"HSE06": 5, "DD-r²SCAN": 12, "r²SCAN": 10}, "growth_of_its_distance_from_the_conduction_band_meV_per_GPa": {"HSE06": 41, "DD-r²SCAN": 33, "r²SCAN": 35}}, {"transition": "(0/-1)", "above_the_valence_band_eV": {"HSE06": 2.48, "DD-r²SCAN": 3.04, "r²SCAN": 2.36}, "growth_of_its_distance_from_the_valence_band_meV_per_GPa": {"HSE06": 51, "DD-r²SCAN": 42, "r²SCAN": 43}, "growth_of_its_distance_from_the_conduction_band_meV_per_GPa": {"HSE06": -5, "DD-r²SCAN": 3, "r²SCAN": 2}}], "agreement_of_the_methods": "Each of the defect's volumes and slopes has 3 methods. Of the 15 that aren't close to zero, they differ on the sign of 1 (the shift of (0/-1) from the conduction band), and their range is a median 10% of the largest size. They agree on the order of the charges' volumes. With r²SCAN in a supercell of 340 sites with its own shape and k-point, the relaxation volume of the charge +1 is -4.8 Å³ against -4.8, which differs by 0% of the host's volume per atom. Its dipole's components change by up to 0.1 eV and its principal values by 0.1, of at most 6.2. With r²SCAN in a supercell of 340 sites with its own shape and k-point, the relaxation volume of the charge 0 is -3.2 Å³ against -3.3, which differs by 0% of the host's volume per atom. Its dipole's components change by up to 0.0 eV and its principal values by 0.0, of at most 4.1. With r²SCAN in a supercell of 340 sites with its own shape and k-point, the relaxation volume of the charge -1 is 3.7 Å³ against 3.7, which differs by 0% of the host's volume per atom. Its dipole's components change by up to 0.0 eV and its principal values by 0.0, of at most 5.0.", "series_in_HSE06": {"hydrostatic_pressure": {"volume_change_%": [-1.5, 0.0, 1.5], "pressure_GPa": [2.8, 0.0, -2.63], "band_gap_eV": [4.316, 4.19, 4.065], "charge_+1": {"change_in_formation_energy_meV": [-87, 0, 83], "the_same_at_the_conduction_band_meV": [39, 0, -42], "mean_distance_from_Co_to_its_6_nearest_O_Å": [1.887, 1.895, 1.904]}, "charge_0": {"change_in_formation_energy_meV": [-73, 0, 60], "mean_distance_from_Co_to_its_6_nearest_O_Å": [1.926, 1.935, 1.95]}, "charge_-1": {"change_in_formation_energy_meV": [66, 0, -68], "mean_distance_from_Co_to_its_6_nearest_O_Å": [2.083, 2.095, 2.107]}, "(+1/0)_above_the_valence_band_eV": [0.961, 0.947, 0.924], "(0/-1)_above_the_valence_band_eV": [2.62, 2.481, 2.353]}, "biaxial_strain_on_(0 0 1)": {"strain_%": [-2.0, -1.0, 0.0, 1.0, 2.0], "stress_GPa": [-7.17, -3.62, 0.0, 3.62, 7.17], "volume_change_per_unit_strain": 1.39, "band_gap_eV": [4.386, 4.293, 4.19, 4.038, 3.861], "rise_of_the_valence_top_beyond_its_mean_slope_meV": [-2, -1, 0, 41, 98], "charge_+1": {"change_in_formation_energy_meV": [-184, -89, 0, 124, 259], "the_same_at_the_conduction_band_meV": [12, 14, 0, -28, -70], "mean_distance_from_Co_to_its_6_nearest_O_Å": [1.88, 1.887, 1.895, 1.903, 1.911]}, "charge_0": {"change_in_formation_energy_meV": [-147, -72, 0, 58, 116], "mean_distance_from_Co_to_its_6_nearest_O_Å": [1.919, 1.927, 1.935, 1.95, 1.96]}, "charge_-1": {"change_in_formation_energy_meV": [125, 67, 0, -115, -252], "mean_distance_from_Co_to_its_6_nearest_O_Å": [2.071, 2.083, 2.095, 2.107, 2.12]}, "(+1/0)_above_the_valence_band_eV": [0.984, 0.964, 0.947, 0.881, 0.804], "(0/-1)_above_the_valence_band_eV": [2.753, 2.62, 2.481, 2.308, 2.113]}, "uniaxial_stress_along_[1 0 0]": {"strain_%": [-1.0, 0.0, 1.0], "stress_GPa": [-1.6, 0.0, 1.59], "volume_change_per_unit_strain": 0.39, "band_gap_eV": [4.221, 4.19, 4.157], "charge_+1": {"change_in_formation_energy_meV": [-34, 0, 35], "the_same_at_the_conduction_band_meV": [-3, 0, 2], "mean_distance_from_Co_to_its_6_nearest_O_Å": [1.894, 1.895, 1.897]}, "charge_0": {"change_in_formation_energy_meV": [-17, 0, 9], "mean_distance_from_Co_to_its_6_nearest_O_Å": [1.934, 1.935, 1.942]}, "charge_-1": {"change_in_formation_energy_meV": [14, 0, -17], "mean_distance_from_Co_to_its_6_nearest_O_Å": [2.093, 2.095, 2.097]}, "(+1/0)_above_the_valence_band_eV": [0.964, 0.947, 0.921], "(0/-1)_above_the_valence_band_eV": [2.511, 2.481, 2.455]}}, "run_times": ["HSE06 relaxation and search for lower states of the perfect supercell, in the DFT code (170 atoms): 29 s on one H200.", "HSE06 relaxation and search for lower states, in the DFT code, 3 runs (170 atoms): 48 to 325 s each on one H200.", "HSE06 relaxations and searches for lower states under strain of the perfect supercell, in the DFT code, 2 runs (170 atoms): 53 to 57 s each on one H200.", "HSE06 relaxations and searches for lower states under strain of the perfect supercell, in the DFT code (170 atoms): 91 s on one H100.", "HSE06 relaxations and searches for lower states under strain, in the DFT code, 3 runs (170 atoms): 355 to 1,591 s each on one H200.", "DD-r²SCAN relaxation and search for lower states of the perfect supercell, in the DFT code (170 atoms): 42 s on one H200.", "DD-r²SCAN relaxation and search for lower states, in the DFT code, 3 runs (170 atoms): 90 to 190 s each on one H200.", "r²SCAN relaxation and search for lower states of the perfect supercell, in the DFT code (170 atoms): 139 s on 8 vCPUs (AMD EPYC).", "r²SCAN relaxation and search for lower states, in the DFT code, 3 runs (170 atoms): 514 to 2,137 s each on 8 vCPUs (AMD EPYC, Intel Xeon).", "r²SCAN relaxation and search for lower states of the perfect supercell, in the DFT code (340 atoms): 209 s on 32 vCPUs (Intel Xeon).", "r²SCAN relaxation and search for lower states, in the DFT code, 3 runs (340 atoms): 509 to 5,149 s each on 32 vCPUs (AMD EPYC, Intel Xeon)."]}